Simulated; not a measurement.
{"reaction": "Mo((CH3)3CN)2(N(CH3)2)2 + N2H4 → Mo((CH3)3CNH)((CH3)3CN)(N(CH3)2)2(NH2NH)", "what": "Addition in the gas: the H–NH2NH bond of N2H4 adds across Mo=(CH3)3CN, with NH2NH going to Mo.", "abbreviations": {"(CH3)3CN": "tert-butylimido, bound by N"}, "about": "One reaction of two uncharged molecules in the gas. The first is a precursor for atomic layer or chemical vapour deposition, a fragment of one or the product of its earlier exchanges, and the other a co-reactant, etchant, by-product or radical that it may meet. Such reactions run where doses overlap, and are only analogues of those on a surface. The reaction was listed by rule, so the same pair may react faster in another way, and its molecules may never have been made. Each is taken as a monomer, though some, such as BH3 and many of Al's, dimerise. Formulas show which atoms are joined, and no multiple bonds.", "method": {"program": "PySCF 2.15.1, in Gaussian basis sets with density fitting. Elements beyond Kr have scalar-relativistic core potentials, and lighter ones no relativity.", "search": "The learned potential OrbMol-v2 searched each molecule's shapes, conformers and spins. It sought the path from random guesses with the bonds half made, and by drawing the free molecules together, and followed each saddle down on both sides. Isomers of one complex are taken to interconvert freely.", "structures": "The lowest few forms of each molecule and the lowest path's saddles were relaxed in ωB97X-D3(BJ), in def2-TZVP with def2-SVP on C and H. So were that path's intermediates, and the reactants' complex and the deepest one where the potential binds them by over 34 kJ/mol, in one whole spin. That functional also gave the harmonic vibrations (by finite differences), the dipoles, the Mayer bond orders and the Hirshfeld charges, whose free atoms are spherical, spin-restricted Hartree–Fock ones.", "energies": "Single points on those structures in def2-TZVPD, with no counterpoise correction. ωB97M-V is the main method, and each molecule has the spin that is lowest in it. Open shells are unrestricted, and so is a singlet saddle, pair's complex or molecule with a partly filled d shell, where ωB97X-D3(BJ) finds that lower. Those states were tested for stability only in that functional, from which the others start. The d⁰ molecules of Cr, Ru and Os were tested too, unless a doubt says otherwise, but are taken as open shells only where all four functionals prefer that by 8 kJ/mol or more, since exact exchange favours it. Other singlet molecules are restricted and untested. r²SCAN has no exact exchange, and usually puts barriers too low. Spin–orbit coupling is left out, but for the levels of free O, OH and halogen atoms, which are from separate first-order PBE0 runs in our DFT code.", "thermal_terms": "Ideal gases at 1 bar, of rigid rotors with unscaled harmonic vibrations, each in one conformer. The entropy of modes under about 100 cm⁻¹ is damped by Grimme's formula. All the methods share these terms.", "rates": "Transition-state theory from the free reactants over each saddle, with Eckart's tunnelling. That is in series with their meeting, as hard spheres 5 Å across, and with the products' parting, by detailed balance with such a meeting (or for a single product, with its falling apart at kT/h). They're forward rates, in the limit of high pressure, with any complex in a steady state. An error of 10 kJ/mol changes one eightfold at 300 °C. The shared entropies' error can be tenfold too, and isn't in the spread."}, "known_errors": ["Against measurements on small molecules, ωB97M-V missed three of our five marks. Its reaction enthalpies are off by 7 kJ/mol on average (8%) in 27 cases with no transition metal, which passed, and by 20 (24%) in 14 with one, which missed. Its 16 rates of abstraction are off threefold on average, which passed. Its 12 other rates are off twentyfold, and their changes between like cases by 106%, which missed. The worst are its only two of transition metals: Ti(NMe2)4 with NH3 is ten million times too slow, for no known reason, and Fe(CO)4 with H2, which changes spin, 20,000 times too fast. Its 20 activation energies are off by 7 kJ/mol (42%), which missed. In that order CCSD(T), which lacks that Ti case, is off by 6%, 16%, elevenfold, eightfold and 21%. Four more cases have no calculated rate. Nearly all the rates are of silanes and germanes, and none is of Mo, W, Ru, Rh or Ir, nor of an exchange between centres, a silylation, an addition to an oxo or a transfer of O.", "In 47 random cases with a rate, most of them small, a separate search from other random starts gave one over ten times higher in 1 (2%), by 300,000 times, and over ten times lower in 2.", "DFT refines only the potential's lowest saddle for a stage, unless that fails. "], "molecules": {"Mo((CH3)3CN)2(N(CH3)2)2": {"spin": "singlet", "charges_e": ["Mo +0.76"], "dipole_D": 0.44, "symmetry_number": 2}, "N2H4": {"spin": "singlet", "reacting_bonds": ["H–N 1.02 Å, order 0.99"], "dipole_D": 2.04, "symmetry_number": 2}, "Mo((CH3)3CNH)((CH3)3CN)(N(CH3)2)2(NH2NH)": {"spin": "singlet", "reacting_bonds": ["Mo–N 2.03 Å, order 0.98; summed over that group's 2 donor atoms, 1.04", "H–N 1.01 Å, order 0.93"], "charges_e": ["Mo +0.81"], "dipole_D": 1.4, "symmetry_number": 1}}, "the_parted_bond_in_the_product": "H–N 4.06 Å, order 0.00", "reaction_enthalpy_at_298_K_kJ_mol": {"ωB97M-V": 17.3, "PW6B95-D3(BJ)": 17.1, "PBE0-D3(BJ)": 17.9, "r²SCAN-D4": 4.5, "range": "13.4 kJ/mol, 94% of their mean size", "signs": "agree"}, "of_which_zero_point_kJ_mol": 8.8, "reaction_entropy_at_298_K_J_mol_K": -206.4, "ωB97M-V_reaction_free_energy_at_1_bar_kJ_mol": {"100 °C": 93.6, "200 °C": 112.9, "300 °C": 131.7, "400 °C": 150.1}, "paths": [{"whole_spin": "singlet", "tries": 200, "path": "The lowest found. A lower one may exist.", "stages": [{"saddle_between": "the reactants' complex and the product, by descents on the potential, whose saddle is like this one", "imaginary_mode_cm-1": "1567i", "enthalpy_over_the_free_reactants_at_298_K_kJ_mol": {"ωB97M-V": 98.4, "PW6B95-D3(BJ)": 98.5, "PBE0-D3(BJ)": 88.9, "r²SCAN-D4": 77.9, "range": "20.6 kJ/mol, 23% of their mean size", "signs": "agree"}, "of_which_zero_point_kJ_mol": -5.2, "entropy_at_298_K_J_mol_K": -200.7, "parting": ["H–N 1.32 Å, order 0.41"], "forming": ["Mo–N 2.30 Å, order 0.64; summed over that group's 2 donor atoms, 0.67", "H–N 1.26 Å, order 0.45"], "other_bonds_between_the_two": ["Mo–H 2.19 Å, order 0.14"], "charge_on_the_first_reactants_atoms_e": 0.12, "structure_Å": "Mo 0.00 0.00 0.00; C -2.73 2.43 -1.81; H -3.11 3.40 -2.14; H -3.47 1.97 -1.13; H -2.63 1.78 -2.70; C -1.37 2.58 -1.11; C -0.33 3.16 -2.08; H 0.63 3.31 -1.56; H -0.17 2.48 -2.92; H -0.67 4.13 -2.46; C -1.50 3.48 0.13; H -0.53 3.58 0.63; H -1.86 4.48 -0.15; H -2.22 3.04 0.85; N -0.91 1.27 -0.71; C 2.52 2.48 1.70; H 3.39 2.26 1.06; H 1.79 3.04 1.10; H 2.86 3.11 2.53; C 1.89 1.17 2.20; C 2.93 0.37 3.01; H 3.29 0.94 3.88; H 2.49 -0.57 3.37; H 3.80 0.12 2.37; C 0.69 1.50 3.10; H 0.23 0.58 3.50; H 1.00 2.13 3.95; H -0.08 2.04 2.53; N 1.50 0.36 1.05; C -1.38 -2.11 -1.55; H -2.01 -1.24 -1.79; H -1.25 -2.70 -2.47; H -1.92 -2.73 -0.82; N -0.10 -1.67 -1.03; C 0.86 -2.73 -0.82; H 0.48 -3.48 -0.10; H 1.08 -3.27 -1.77; H 1.80 -2.33 -0.44; C -2.53 0.00 1.75; H -2.83 0.76 1.01; H -3.29 -0.80 1.76; H -2.53 0.48 2.75; N -1.22 -0.53 1.42; C -0.85 -1.63 2.29; H 0.20 -1.93 2.11; H -1.49 -2.51 2.12; H -0.94 -1.35 3.36; N 2.21 -0.35 -2.48; H 1.43 -0.96 -2.69; H 3.00 -0.95 -2.26; N 1.85 0.38 -1.30; H 1.86 1.36 -1.56; H 2.16 0.33 -0.02"}], "lowest_complexes_found": [{"what": "the reactants' complex", "enthalpy_over_the_free_reactants_at_298_K_kJ_mol": {"ωB97M-V": -24.7, "PW6B95-D3(BJ)": -25.2, "PBE0-D3(BJ)": -23.5, "r²SCAN-D4": -24.3, "range": "1.7 kJ/mol, 7% of their mean size", "signs": "agree"}, "entropy_at_298_K_J_mol_K": -164.2, "parting": ["H–N 1.02 Å, order 0.96"], "forming": ["Mo–N 3.85 Å, order 0.05", "H–N 2.54 Å, order 0.00"], "charge_on_the_first_reactants_atoms_e": 0.05}]}], "rates": {"°C": [100, 200, 300, 400], "log10_rate_constant_cm3_per_molecule_and_s": {"ωB97M-V": [-29.7, -26.9, -25.0, -23.5], "PW6B95-D3(BJ)": [-29.8, -27.0, -25.0, -23.5], "PBE0-D3(BJ)": [-28.4, -25.9, -24.1, -22.8], "r²SCAN-D4": [-26.9, -24.7, -23.1, -21.9], "range": [2.9, 2.3, 1.9, 1.6]}, "ωB97M-V_log10_chance_per_collision": [-20.3, -17.6, -15.7, -14.3], "ωB97M-V_limited_at_300_°C_by": "a saddle", "ωB97M-V_tunnelling_factor_at_the_highest_saddle": [7.5, 3.1, 2.1, 1.7]}, "doubts": ["A single product has to lose its energy in collisions, so at a reactor's low pressure the rate can be far lower, or the product may fall apart in another way."], "run_times": ["search over shapes, conformers and spins, with the learned potential OrbMol-v2, 2 runs (47 to 53 atoms): 395 to 844 s each on 16 vCPUs (AMD EPYC).", "ωB97X-D3(BJ) relaxations and vibrations, and single points in four functionals, in PySCF, 2 runs (47 to 53 atoms): 9,578 to 22,417 s each on 32 vCPUs (Intel Xeon).", "search over shapes, conformers and spins, with the learned potential OrbMol-v2 (6 atoms): 16 s on 4 vCPUs (AMD EPYC).", "ωB97X-D3(BJ) relaxations and vibrations, and single points in four functionals, in PySCF (6 atoms): 35 s on 4 vCPUs (AMD EPYC).", "search for a reaction's path, with the learned potential OrbMol-v2 (53 atoms): 7,358 s on 16 vCPUs (AMD EPYC).", "ωB97X-D3(BJ) saddle search and vibrations, and single points in four functionals, in PySCF (53 atoms): 21,308 s on 32 vCPUs (AMD EPYC).", "ωB97X-D3(BJ) relaxation of a complex, its vibrations, and single points in four functionals, in PySCF (53 atoms): 25,958 s on 32 vCPUs (AMD EPYC).", "search for a reaction's path, with the learned potential OrbMol-v2 (53 atoms): 4,369 s on 32 vCPUs (AMD EPYC)."]}